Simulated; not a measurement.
{"material": "I4/mmm Pt₂Si(100) on Fm-3m NiO(100)", "family": "metals on semiconductors and insulators", "design": {"substrate": "NiO", "film": "Pt2Si", "fit": 1}, "method": "One abrupt interface between two stoichiometric slabs in vacuum, at 0 K, with the film strained to the substrate. Indices are on the axes of each space group's standard setting. Each crystal was relaxed beforehand in r²SCAN+rVV10 in VASP. The learned potential PET-MAD ranked its faces and endings, and with D3 chose the arrangement, and but for magnetic metals and some other magnets set the film's thinning and inner displacements and each slab's far face, which DFT holds as they are. r²SCAN+rVV10 in our DFT code (PAW, 480 eV, dipole correction) relaxed up to 6 Å on each side of the interface, and the same atoms of each slab alone, for up to three pairs of endings. The values are those of the pair with the highest work of separation less the cost of its two cuts, which is the potential's less what the bare slabs gain in DFT. Band edges are those of the unstrained bulk crystals in HSE06, plus any spin–orbit shift from r²SCAN in VASP, lined up by the atoms' potentials in each slab's middle, and followed to the interface along any field there.", "check_against_measurements": {"summary": "The barriers were compared with published measurements on 249 pairs, whatever face was measured and with a pair's two barriers related by its measured gap, and were 0.45 eV off for electrons and 0.53 for holes (root mean square), with the largest misses on wide gaps. Their differences between two substrates under one metal beat predicting none, though for electrons only narrowly without the gaps of over 5 eV, but those between two metals on one substrate didn't: they were 0.44 eV off against 0.38, though 70% of those measured at 0.2 eV or more had the right sign. The works were compared with those of 62 pairs, mostly from liquid drops on ceramics or glass and then raised by 28% (the median by which the solid metals' calculated surface energies exceed their liquids' measured surface tensions), and were 0.76 J/m² too high on average, most of all on nitrides, SiC and diamond, and their differences were worse than predicting none (1.04 against 0.54 J/m²). The dipole is unchecked. Where two metals' barriers were calculated to differ by 0.65 eV or more, the measured difference was typically a third of that, so a ranking of metals is the calculation's, and may not hold in real contacts. The 25 electron barriers that were calculated at 0.6 eV or less, with 1.5 eV or more for holes, were 0.5 eV too low on average. About a fifth of the library was added after this comparison: most of its magnets, ordered alloys and semimetals, every crystal of over 24 atoms, and those with Pr, Nd or a noble gas. Eleven electron barriers with those metals, seven of them Cr's, were then 0.77 eV off, or 0.43 without Cr on BN, which was 2.2 eV too low. Three more were stopped unfinished.", "properties": {"electron barrier": {"bar": "missed, with an error in a change of substrate of 0.63 eV, against a bar of 0.40 and 1.31 for predicting no change", "least_change_taken_as_resolved": "0.65 eV"}, "hole barrier": {"bar": "missed, with an error in a change of substrate of 0.80 eV, against a bar of 0.40 and 1.71 for predicting no change", "least_change_taken_as_resolved": "0.8 eV"}}, "failed": {"a barrier's change between two metals on one substrate": "an error of 0.44 eV, against a bar of 0.40 and 0.38 for predicting no change", "work of separation": "an error in a change of 1.04 J/m², against a bar of 0.45 and 0.54 for predicting no change"}}, "known_limit": "Against measurements of liquid metals on crystals with a gap, this method's works of separation did worse than predicting no change. They are those of ideal, clean faces, and can be many times the measured ones, above all on diamond, SiC and nitrides. Our DFT code often warns that a k-mesh, which is shifted off Γ, lacks the crystal's symmetry. For 107 bulk crystals with that warning, the HSE06 gaps were within 0.1 eV of VASP's. Its effect on the slabs is untested.", "warnings": ["HSE06 can miss a magnet's gap by over 1 eV. It makes those of iron(III)'s and chromium(III)'s oxides too wide, and those of manganese(II)'s compounds too narrow.", "Nothing tests how far the two crystals would react in time, or whether this interface could be grown. Other faces, endings or oxygen contents can give very different values."], "substrate": {"formula": "NiO", "space_group": "Fm-3m", "lattice_lengths_A": [4.149, 4.149, 4.149], "face": "(100)", "cells_in_the_ending": 1, "outer_planes_before_relaxing": "Ni₂O₂, Ni₂O₂ at 2.1 Å", "on_the_relaxed_bare_face": "each element's outermost atom lies at a depth of 0.0 Å for O and 0.0 Å for Ni", "space_group_note": "The group is that without the spins. The cell was relaxed in a magnetic order of lower symmetry.", "hse06_gap_eV": 4.63, "r2scan_rvv10_gap_without_spin_orbit_coupling_eV": 2.4, "spin_orbit_coupling_included": false, "bare_ionisation_energy_eV": 6.06, "bare_electron_affinity_eV": 1.43}, "film": {"formula": "Pt2Si", "space_group": "I4/mmm", "lattice_lengths_A": [3.938, 3.938, 5.954], "face": "(100)", "cells_in_the_ending": 1, "outer_planes_before_relaxing": "Pt₂Si, Pt₂Si at 2.0 Å", "on_the_relaxed_bare_face": "each element's outermost atom lies at a depth of 0.0 Å for Si and 0.1 Å for Pt", "note": "The lattice lengths are the unstrained crystal's, and the bare levels the strained film's.", "bare_work_function_eV": 5.3}, "fit": "3 cells of Pt₂Si(100) on 4 of NiO(100), with [001] along [011], in 68.9 Å² and 198 atoms; the film is strained by −0.8% and −1.4% in the plane and +1.5% along its normal", "values": {"electron_barrier_eV": 2.9, "hole_barrier_eV": 1.72, "work_of_separation_J_per_m2": 1.51, "shortest_distance_across_A": 1.72, "interface_dipole_eV": 0.97}, "standard_errors": {}, "definitions": {"electron_barrier_eV": "The substrate's conduction edge less the Fermi level.", "hole_barrier_eV": "The Fermi level less the substrate's valence edge.", "work_of_separation_J_per_m2": "The energy to part the interface into two relaxed slabs, with the film still strained.", "shortest_distance_across_A": "The shortest distance between an atom of the substrate and one of the film.", "interface_dipole_eV": "How far joining raises the film's levels against the substrate's, from where a common vacuum level puts them."}, "search": ["the learned potential PET-MAD, with D3's dispersion, relaxed 32 placings, and has a work of separation of 1.14 J/m² for this one", "NiO ends, before relaxing and in one cell of its face, in Ni₂O₂, Ni₂O₂ at 2.1 Å", "Pt₂Si ends, before relaxing and in one cell of its face, in Pt₂Si, Pt₂Si at 2.0 Å", "the potential has no spin, and was given Mg in place of Ni"], "other_endings": [], "bonding": "shortest distance across 1.72 Å (Si–O, the film's atom first); contacts within 1.17 times their covalent radii and 0.7 Å of both atoms' shortest: Si–O 1.5 per nm² at 1.72 Å, Pt–Ni 11.6 per nm² at 2.61–2.94 Å", "magnetism": ["bulk NiO is antiferromagnetic, with 1.6 µB on Ni, which came lowest from 3 collinear starts in VASP's r²SCAN before it was relaxed, by 170 meV for each magnetic atom; longer and non-collinear orders weren't tried, and the real crystal's may differ", "in our DFT code's spheres, which differ from VASP's, its magnetic atoms nearest the interface have 1.5 µB on Ni, against 1.6 µB on Ni at the bare face; inside the slab they have 1.6 µB on Ni", "NiO's cells are counted as magnetic ones, and its slab's moments needn't cancel", "with spins started as in the bulk, the joined cell has −0.2 µB, and its parts 0.0"], "moments_of_the_structures_atoms_bohr_magnetons": [1.56, 0.06, -1.56, -0.06, 1.58, -0.03, -1.58, 0.03, 1.56, 0.0, -1.56, 0.0, 1.57, -0.0, -1.57, 0.0, 1.57, -0.0, -1.57, -0.0, 1.57, 0.0, -1.57, -0.0, 1.57, 0.02, -1.57, 0.01, 1.57, 0.02, -1.54, -0.01, 1.51, -0.04, -1.46, 0.02, 1.56, 0.06, -1.56, -0.06, 1.58, -0.03, -1.58, 0.03, 1.56, -0.0, -1.56, 0.0, 1.57, -0.0, -1.57, 0.0, 1.57, -0.0, -1.57, 0.0, 1.57, 0.0, -1.57, 0.0, 1.56, -0.01, -1.56, 0.01, 1.52, 0.02, -1.55, -0.03, 1.46, -0.06, -1.52, 0.04, 1.56, 0.06, -1.56, -0.06, 1.58, -0.03, -1.58, 0.03, 1.56, -0.0, -1.56, 0.0, 1.57, -0.0, -1.57, 0.0, 1.57, -0.0, -1.57, 0.0, 1.57, 0.0, -1.57, -0.0, 1.57, -0.01, -1.57, 0.01, 1.55, 0.02, -1.55, -0.01, 1.51, -0.07, -1.46, 0.05, 1.56, 0.06, -1.56, -0.06, 1.58, -0.03, -1.58, 0.03, 1.56, -0.0, -1.56, 0.0, 1.57, -0.0, -1.57, 0.0, 1.57, 0.0, -1.57, 0.0, 1.57, 0.0, -1.57, 0.0, 1.56, -0.01, -1.56, 0.0, 1.53, 0.02, -1.55, -0.03, 1.46, -0.03, -1.51, 0.02, -0.0, -0.0, -0.0, -0.0, -0.0, -0.0, -0.0, -0.0, -0.0, -0.0, -0.0, 0.0, -0.0, -0.0, 0.01, -0.05, -0.05, 0.0, -0.0, -0.0, 0.0, 0.0, 0.0, -0.0, -0.0, -0.0, -0.0, -0.0, -0.0, -0.0, -0.0, -0.0, -0.01, 0.04, 0.04, 0.0, 0.0, 0.0, 0.0, -0.0, -0.0, 0.0, 0.0, 0.0, 0.0, -0.0, -0.0, -0.0, -0.0, -0.0, -0.0, -0.01, -0.01, -0.01], "structure": {"cell_A": [[5.873, 0.0, 0.0], [0.0, 11.725, 0.0], [0.0, 0.0, 43.2]], "symbols": "Ni O Ni O Ni O Ni O Ni O Ni O Ni O Ni O Ni O Ni O Ni O Ni O Ni O Ni O Ni O Ni O Ni O Ni O Ni O Ni O Ni O Ni O Ni O Ni O Ni O Ni O Ni O Ni O Ni O Ni O Ni O Ni O Ni O Ni O Ni O Ni O Ni O Ni O Ni O Ni O Ni O Ni O Ni O Ni O Ni O Ni O Ni O Ni O Ni O Ni O Ni O Ni O Ni O Ni O Ni O Ni O Ni O Ni O Ni O Ni O Ni O Ni O Ni O Ni O Ni O Ni O Ni O Ni O Ni O Ni O Ni O Ni O Pt Pt Si Pt Pt Si Pt Pt Si Pt Pt Si Pt Pt Si Pt Pt Si Pt Pt Si Pt Pt Si Pt Pt Si Pt Pt Si Pt Pt Si Pt Pt Si Pt Pt Si Pt Pt Si Pt Pt Si Pt Pt Si Pt Pt Si Pt Pt Si", "substrate_atoms": 144, "positions_from_the_learned_potential_A": [[5.87, 5.84, 6.79], [1.47, 1.44, 6.78], [5.87, 2.91, 6.8], [1.47, 4.37, 6.78], [1.47, 1.44, 8.89], [5.87, 2.91, 8.91], [1.47, 4.37, 8.89], [5.87, 5.84, 8.91], [5.87, 2.91, 10.99], [1.47, 4.37, 11.01], [5.87, 5.84, 10.99], [1.47, 1.44, 11.01], [1.47, 4.37, 13.1], [0.0, 5.84, 13.1], [1.47, 1.44, 13.1], [0.0, 2.91, 13.1], [0.0, 5.84, 15.18], [1.47, 1.45, 15.18], [0.0, 2.91, 15.18], [1.47, 4.38, 15.18], [1.47, 1.45, 17.25], [0.0, 2.92, 17.25], [1.47, 4.38, 17.25], [0.0, 5.85, 17.25], [5.87, 2.91, 19.38], [1.47, 4.38, 19.34], [5.87, 5.85, 19.38], [1.47, 1.46, 19.33], [1.47, 4.38, 21.44], [0.02, 5.83, 21.47], [1.47, 1.43, 21.49], [0.02, 2.93, 21.47], [0.0, 11.69, 23.63], [1.47, 1.44, 23.51], [5.81, 2.84, 23.65], [1.47, 4.38, 23.88], [5.87, 11.7, 6.79], [1.47, 7.3, 6.78], [5.87, 8.77, 6.8], [1.47, 10.24, 6.78], [1.47, 7.3, 8.89], [5.87, 8.77, 8.91], [1.47, 10.23, 8.89], [5.87, 11.7, 8.91], [5.87, 8.77, 10.99], [1.47, 10.23, 11.01], [5.87, 11.7, 10.99], [1.47, 7.3, 11.01], [1.47, 10.23, 13.1], [0.0, 11.7, 13.1], [1.47, 7.3, 13.1], [0.0, 8.77, 13.1], [0.0, 11.7, 15.18], [1.47, 7.31, 15.18], [0.0, 8.77, 15.18], [1.47, 10.24, 15.18], [1.47, 7.31, 17.25], [0.0, 8.78, 17.25], [1.47, 10.24, 17.25], [0.0, 11.71, 17.25], [0.0, 8.78, 19.37], [1.47, 10.24, 19.32], [0.0, 11.71, 19.37], [1.47, 7.31, 19.33], [1.47, 10.24, 21.46], [5.87, 11.71, 21.42], [1.47, 7.33, 21.48], [5.87, 8.78, 21.41], [5.81, 5.92, 23.65], [1.47, 7.32, 23.5], [0.0, 8.8, 23.64], [1.47, 10.24, 23.48], [2.93, 5.84, 6.79], [4.4, 1.44, 6.78], [2.93, 2.91, 6.8], [4.4, 4.37, 6.78], [4.4, 1.44, 8.89], [2.93, 2.91, 8.91], [4.4, 4.37, 8.89], [2.93, 5.84, 8.91], [2.94, 2.91, 10.99], [4.4, 4.37, 11.01], [2.94, 5.84, 10.99], [4.4, 1.44, 11.01], [4.4, 4.37, 13.1], [2.94, 5.84, 13.1], [4.4, 1.44, 13.1], [2.94, 2.91, 13.1], [2.94, 5.84, 15.18], [4.4, 1.45, 15.18], [2.94, 2.91, 15.18], [4.4, 4.38, 15.18], [4.4, 1.45, 17.25], [2.94, 2.92, 17.25], [4.4, 4.38, 17.25], [2.94, 5.85, 17.25], [2.94, 2.91, 19.38], [4.41, 4.38, 19.34], [2.94, 5.85, 19.38], [4.41, 1.46, 19.34], [4.41, 4.38, 21.5], [2.92, 5.83, 21.47], [4.41, 1.43, 21.48], [2.92, 2.93, 21.47], [2.94, 11.69, 23.63], [4.41, 1.41, 23.53], [3.0, 2.84, 23.65], [4.41, 4.38, 23.53], [2.93, 11.7, 6.79], [4.4, 7.3, 6.78], [2.93, 8.77, 6.8], [4.4, 10.24, 6.78], [4.4, 7.3, 8.89], [2.93, 8.77, 8.91], [4.4, 10.23, 8.89], [2.93, 11.7, 8.91], [2.94, 8.77, 10.99], [4.4, 10.23, 11.01], [2.94, 11.7, 10.99], [4.4, 7.3, 11.01], [4.4, 10.23, 13.1], [2.94, 11.7, 13.1], [4.4, 7.3, 13.1], [2.94, 8.77, 13.1], [2.94, 11.7, 15.18], [4.4, 7.31, 15.18], [2.94, 8.77, 15.18], [4.4, 10.24, 15.18], [4.4, 7.31, 17.25], [2.94, 8.78, 17.25], [4.4, 10.24, 17.25], [2.94, 11.71, 17.25], [2.94, 8.78, 19.37], [4.41, 10.24, 19.32], [2.94, 11.71, 19.37], [4.41, 7.3, 19.34], [4.41, 10.24, 21.47], [2.94, 11.71, 21.41], [4.41, 7.33, 21.48], [2.94, 8.78, 21.41], [3.0, 5.92, 23.64], [4.41, 7.36, 23.52], [2.94, 8.8, 23.63], [4.41, 10.24, 23.52], [3.02, 0.49, 36.34], [5.83, 0.49, 36.34], [4.42, 2.45, 36.42], [0.02, 2.44, 34.36], [2.95, 2.44, 34.36], [1.49, 0.49, 34.48], [2.94, 0.49, 32.4], [0.03, 0.49, 32.4], [4.42, 2.45, 32.41], [0.0, 2.44, 30.42], [2.97, 2.44, 30.42], [1.48, 0.49, 30.41], [2.97, 0.51, 28.45], [5.87, 0.51, 28.45], [4.42, 2.48, 28.33], [0.13, 2.53, 26.48], [2.85, 2.53, 26.48], [1.49, 0.53, 26.49], [3.02, 4.4, 36.34], [5.83, 4.4, 36.34], [4.42, 6.35, 36.42], [0.02, 6.35, 34.36], [2.95, 6.35, 34.36], [1.49, 4.4, 34.48], [2.94, 4.4, 32.4], [0.03, 4.4, 32.4], [4.42, 6.36, 32.41], [5.87, 6.36, 30.42], [2.97, 6.36, 30.42], [1.48, 4.4, 30.4], [2.94, 4.4, 28.47], [0.02, 4.4, 28.47], [4.42, 6.32, 28.33], [0.13, 6.27, 26.47], [2.85, 6.27, 26.47], [1.49, 4.4, 25.66], [3.02, 8.31, 36.34], [5.83, 8.31, 36.34], [4.42, 10.26, 36.42], [0.02, 10.26, 34.36], [2.95, 10.26, 34.36], [1.49, 8.31, 34.48], [2.94, 8.31, 32.4], [0.03, 8.31, 32.4], [4.42, 10.26, 32.41], [5.87, 10.26, 30.41], [2.97, 10.26, 30.41], [1.48, 8.31, 30.41], [2.97, 8.29, 28.45], [5.87, 8.29, 28.45], [4.42, 10.26, 28.29], [0.09, 10.26, 26.45], [2.88, 10.26, 26.45], [1.49, 8.27, 26.49]], "relaxed_positions_A": [[5.87, 5.84, 6.79], [1.47, 1.44, 6.78], [5.87, 2.91, 6.8], [1.47, 4.37, 6.78], [1.47, 1.44, 8.89], [5.87, 2.91, 8.91], [1.47, 4.37, 8.89], [5.87, 5.84, 8.91], [5.87, 2.91, 10.99], [1.47, 4.37, 11.01], [5.87, 5.84, 10.99], [1.47, 1.44, 11.01], [1.47, 4.37, 13.1], [0.0, 5.84, 13.1], [1.47, 1.44, 13.1], [0.0, 2.91, 13.1], [0.0, 5.84, 15.18], [1.47, 1.45, 15.18], [0.0, 2.91, 15.18], [1.47, 4.38, 15.18], [1.47, 1.45, 17.25], [0.0, 2.92, 17.25], [1.47, 4.38, 17.25], [0.0, 5.85, 17.25], [5.87, 2.92, 19.35], [1.47, 4.38, 19.35], [5.87, 5.85, 19.35], [1.47, 1.46, 19.34], [1.47, 4.39, 21.43], [0.02, 5.84, 21.45], [1.47, 1.45, 21.43], [0.02, 2.94, 21.45], [0.01, 11.69, 23.57], [1.47, 1.45, 23.42], [5.82, 2.85, 23.57], [1.47, 4.39, 23.71], [5.87, 11.7, 6.79], [1.47, 7.3, 6.78], [5.87, 8.77, 6.8], [1.47, 10.24, 6.78], [1.47, 7.3, 8.89], [5.87, 8.77, 8.91], [1.47, 10.23, 8.89], [5.87, 11.7, 8.91], [5.87, 8.77, 10.99], [1.47, 10.23, 11.01], [5.87, 11.7, 10.99], [1.47, 7.3, 11.01], [1.47, 10.23, 13.1], [0.0, 11.7, 13.1], [1.47, 7.3, 13.1], [0.0, 8.77, 13.1], [0.0, 11.7, 15.18], [1.47, 7.31, 15.18], [0.0, 8.77, 15.18], [1.47, 10.24, 15.18], [1.47, 7.31, 17.25], [0.0, 8.78, 17.25], [1.47, 10.24, 17.25], [0.0, 11.71, 17.25], [-0.0, 8.78, 19.34], [1.47, 10.25, 19.33], [0.0, 11.72, 19.34], [1.47, 7.31, 19.34], [1.47, 10.26, 21.4], [5.87, 11.72, 21.42], [1.47, 7.33, 21.42], [5.87, 8.79, 21.42], [5.82, 5.94, 23.56], [1.47, 7.34, 23.41], [0.01, 8.82, 23.55], [1.47, 10.26, 23.37], [2.93, 5.84, 6.79], [4.4, 1.44, 6.78], [2.93, 2.91, 6.8], [4.4, 4.37, 6.78], [4.4, 1.44, 8.89], [2.93, 2.91, 8.91], [4.4, 4.37, 8.89], [2.93, 5.84, 8.91], [2.94, 2.91, 10.99], [4.4, 4.37, 11.01], [2.94, 5.84, 10.99], [4.4, 1.44, 11.01], [4.4, 4.37, 13.1], [2.94, 5.84, 13.1], [4.4, 1.44, 13.1], [2.94, 2.91, 13.1], [2.94, 5.84, 15.18], [4.4, 1.45, 15.18], [2.94, 2.91, 15.18], [4.4, 4.38, 15.18], [4.4, 1.45, 17.25], [2.94, 2.92, 17.25], [4.4, 4.38, 17.25], [2.94, 5.85, 17.25], [2.94, 2.92, 19.35], [4.41, 4.38, 19.35], [2.94, 5.85, 19.35], [4.41, 1.46, 19.34], [4.41, 4.39, 21.45], [2.93, 5.84, 21.45], [4.41, 1.45, 21.43], [2.92, 2.94, 21.45], [2.94, 11.69, 23.57], [4.41, 1.41, 23.45], [3.0, 2.85, 23.57], [4.41, 4.4, 23.46], [2.93, 11.7, 6.79], [4.4, 7.3, 6.78], [2.93, 8.77, 6.8], [4.4, 10.24, 6.78], [4.4, 7.3, 8.89], [2.93, 8.77, 8.91], [4.4, 10.23, 8.89], [2.93, 11.7, 8.91], [2.94, 8.77, 10.99], [4.4, 10.23, 11.01], [2.94, 11.7, 10.99], [4.4, 7.3, 11.01], [4.4, 10.23, 13.1], [2.94, 11.7, 13.1], [4.4, 7.3, 13.1], [2.94, 8.77, 13.1], [2.94, 11.7, 15.18], [4.4, 7.31, 15.18], [2.94, 8.77, 15.18], [4.4, 10.24, 15.18], [4.4, 7.31, 17.25], [2.94, 8.78, 17.25], [4.4, 10.24, 17.25], [2.94, 11.71, 17.25], [2.94, 8.78, 19.34], [4.41, 10.25, 19.33], [2.94, 11.72, 19.34], [4.41, 7.31, 19.34], [4.41, 10.25, 21.42], [2.95, 11.72, 21.42], [4.41, 7.33, 21.43], [2.95, 8.79, 21.42], [3.0, 5.94, 23.56], [4.41, 7.38, 23.45], [2.94, 8.82, 23.56], [4.41, 10.26, 23.44], [3.02, 0.49, 36.04], [5.83, 0.49, 36.04], [4.42, 2.45, 36.12], [0.02, 2.45, 34.06], [2.95, 2.45, 34.06], [1.48, 0.49, 34.18], [2.94, 0.49, 32.1], [0.03, 0.49, 32.1], [4.42, 2.45, 32.11], [0.01, 2.44, 30.11], [2.96, 2.44, 30.11], [1.48, 0.48, 30.09], [2.96, 0.51, 28.11], [5.87, 0.51, 28.11], [4.42, 2.48, 28.06], [0.09, 2.52, 26.16], [2.86, 2.53, 26.16], [1.48, 0.53, 26.1], [3.02, 4.4, 36.04], [5.83, 4.4, 36.04], [4.42, 6.35, 36.12], [0.02, 6.35, 34.06], [2.95, 6.35, 34.06], [1.48, 4.4, 34.18], [2.94, 4.4, 32.1], [0.03, 4.4, 32.1], [4.42, 6.36, 32.11], [5.88, 6.36, 30.11], [2.96, 6.36, 30.11], [1.48, 4.4, 30.1], [2.94, 4.4, 28.16], [0.03, 4.4, 28.16], [4.42, 6.32, 28.06], [0.09, 6.28, 26.16], [2.86, 6.27, 26.16], [1.48, 4.4, 25.42], [3.02, 8.31, 36.04], [5.83, 8.31, 36.04], [4.42, 10.26, 36.12], [0.02, 10.26, 34.06], [2.95, 10.26, 34.06], [1.48, 8.31, 34.18], [2.94, 8.31, 32.1], [0.03, 8.31, 32.1], [4.42, 10.26, 32.11], [5.87, 10.26, 30.09], [2.97, 10.26, 30.09], [1.48, 8.32, 30.09], [2.96, 8.3, 28.11], [5.87, 8.3, 28.11], [4.42, 10.26, 28.02], [0.07, 10.26, 26.11], [2.89, 10.26, 26.11], [1.48, 8.28, 26.11]], "largest_force_eV_per_A": 0.07}, "run_times": ["structure search with the learned potential PET-MAD and D3 (198 atoms): 270 s on 16 vCPUs (Intel Xeon).", "r²SCAN+rVV10 potentials and edges of a bulk crystal in our DFT code (4 atoms): 7 s on 16 vCPUs (AMD EPYC).", "HSE06 band edges of a bulk crystal in our DFT code (4 atoms): 9 s on 16 vCPUs (AMD EPYC).", "r²SCAN+rVV10 relaxation of a slab in our DFT code, 4 runs (54 to 198 atoms): 122 to 3,755 s each on 16 vCPUs (AMD EPYC).", "r²SCAN+rVV10 single point of a slab in our DFT code (198 atoms): 584 s on 60 vCPUs (Intel Xeon).", "r²SCAN+rVV10 single point of a slab in our DFT code, 2 runs (54 to 144 atoms): 44 to 385 s each on 16 vCPUs (AMD EPYC, Intel Xeon)."]}